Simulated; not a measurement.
{"formula": "Cu2Cr3HfS8", "space_group": "Pmna", "property": "magnetic ground state among collinear orders", "method": {"name": "r²SCAN", "program": "dft", "known_error": "On metals of V to Ni other than oxides and halides in our tests, it told rightly whether a magnet has a net moment or is an antiferromagnet in 82 of 96, made strong magnets' net moments 14% too large on average, and gave moments to 13 of 22 that have no magnetic order. Its competing phases and elements may have used one too. Put on one zero, their energies agreed within 0.13 meV per atom in nine of ten, but about one magnetic run in fifty ended in another state."}, "notes": ["The moments are spins alone, and a site's is that within a sphere whose radius is about 0.4 of its atom's shortest bond.", "A label such as Cr1 counts that element's sites, in the structure's order.", "The values with spin–orbit coupling rest on a further run, with no atom moved and the spins started along c. All the others leave it out.", "The polarisation is averaged over about 0.1 eV.", "Moments that are too large can reverse the polarisation's sign, as they do in iron.", "In our tests r²SCAN made most magnetic metals' net moments too large, a few by over half. A weak moment can be several times too large, and even a large one may not be real.", "Without a U, r²SCAN can turn an insulating sulfide or selenide with moments into a metal, as r²SCAN did GaV₄S₈ in our tests, though most such metals had no gap in HSE06 either."], "caution": "Some of these results are doubtful; see the notes after them.", "structure": {"cell": {"a": 7.101, "b": 7.036, "c": 9.983}, "sites": [["Cu", "4h", 0, 0.2369, 0.3737], ["Cr", "2a", 0, 0, 0], ["Cr", "4g", 0.25, 0.748, 0.25], ["Hf", "2d", 0, 0.5, 0], ["S", "4h", 0, 0.0215, 0.7603], ["S", "4h", 0, 0.488, 0.747], ["S", "8i", 0.2429, 0.2387, 0.9916]], "relaxed_in": "r²SCAN", "starting_structure": "a guess, made by putting other elements into another crystal's structure, and relaxing or resizing it with learned potentials"}, "values": {"magnetic_order": "ferromagnetic", "kind_of_order_is_decided_in_this_method": true, "net_moment_μB_per_formula_unit": 8.12, "magnetisation_T": 0.38, "site_moments_μB": {"Cu": -0.13, "Cr1": 2.7, "Cr2": 2.73, "S1": -0.11, "S2": -0.07, "S3": -0.08}, "spin_polarisation_at_fermi_level_percent": 72, "with_spin_orbit": {"sizes_of_spin_moments_μB": {"Cr": 2.72}, "net_spin_moment_μB_per_formula_unit": 8.11}, "without_it_on_the_same_k_points": {"sizes_of_spin_moments_μB": {"Cr": 2.72}, "net_spin_moment_μB_per_formula_unit": 8.11}, "list_of_orders": [{"order": "parallel spins", "energy_meV_per_magnetic_atom": 0}, {"order": "spins opposed in none of the Cr1–Cr2 pairs at 3.54 Å, all at 6.09 Å and all of the Cr2–Cr2 pairs at 6.09 Å", "energy_meV_per_magnetic_atom": 15.3}, {"order": "spins opposed in 1/4 of the Cr1–Cr2 pairs at 3.54 Å, 1/4 at 6.09 Å and half of the Cr2–Cr2 pairs at 6.09 Å", "energy_meV_per_magnetic_atom": 25}, {"order": "spins opposed in all of the Cr1–Cr2 pairs at 3.54 Å, none at 6.09 Å and all of the Cr2–Cr2 pairs at 6.09 Å", "energy_meV_per_magnetic_atom": 46}]}, "ground_state": {"method": "r²SCAN", "program": "dft", "energy_above_hull_meV_per_atom": 0}, "notes_on_the_results": {"notes": ["By their coarse meshes of k-points, the list's energies can be several meV off.", "This is the lowest state found from 14 collinear starts. The list's distances and energies, per Cr, are from rougher runs with fewer k-points, on the structure relaxed from parallel spins. With the full k-points, and relaxed only where that promised a gain, the best other state lies 14.6 meV per Cr higher. The list leaves out further states, from +28 up.", "The ground state's Fermi level lies about 0.4 eV below a gap of about 0.3 eV, with 2 holes between them for every 28 atoms. It isn't a half-metal: the minority spin has a gap of 0.54 eV, but the Fermi level lies 0.17 eV below it."]}}